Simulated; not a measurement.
{"formula": "La2GaAl7", "space_group": "P4mm", "property": "Bader charges", "method": {"name": "r²SCAN, with Bader's analysis of the density", "program": "our DFT code", "known_error": "In our tests on over 100 crystals, our DFT code's and VASP's mean charges of an element differed by 0.01 e in the median, and by about 0.3 e at most, in perchlorates, where our DFT code's match a calculation with all the electrons."}, "notes": ["Sites are numbered by element in the order of the structure's list, and are given only where an element's atoms differ by 0.05 e or more.", "A Bader charge is not an oxidation state: in a salt it's usually smaller, and in an alloy it also counts how the atoms share the space.", "Our own script averages the atoms' charges, and gives any maximum of the density on a bond between two like atoms of a non-metal or metalloid to those atoms.", "Electrons between the atoms, as in an electride, count as an atom's unless the density has a maximum there."], "structure": {"cell": {"a": 4.341, "c": 11.119}, "sites": [["La", "1a", 0, 0, 0], ["La", "1b", 0.5, 0.5, 0.4968], ["Ga", "1a", 0, 0, 0.6125], ["Al", "1a", 0, 0, 0.3848], ["Al", "1b", 0.5, 0.5, 0.1123], ["Al", "1b", 0.5, 0.5, 0.8812], ["Al", "2c", 0.5, 0, 0.2487], ["Al", "2c", 0.5, 0, 0.7457]], "relaxed_in": "r²SCAN", "starting_structure": "a guess, made by putting other elements into another crystal's structure, and relaxing or resizing it with learned potentials"}, "values": {"mean_charges_e": {"La": 1.34, "Ga": -1.99, "Al": -0.1}, "charges_of_unlike_sites_e": {"Al1": -0.34, "Al2": -0.68, "Al3": -0.62, "Al4": 0.01, "Al5": 0.47}, "mean_basin_volumes_Å3": {"La": 23.8, "Ga": 28.5, "Al": 19.1}}, "ground_state": {"method": "r²SCAN", "program": "our DFT code", "energy_above_hull_meV_per_atom": 3, "magnetic_order": "none"}, "run_times": {"this_property": ["Our DFT code, r²SCAN single point with Bader charges (10 atoms, 384 k-points): 31 s on 4 vCPUs (AMD EPYC)."]}}